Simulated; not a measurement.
{"formula": "ScGeF7", "space_group": "P2_1/m", "property": "phonon spectrum", "method": {"name": "harmonic phonons by finite displacements in r²SCAN", "program": "Our DFT code for the forces and phonopy 4.13 for the interpolation, with our own scripts for the force constants and sums", "known_error": "In our tests of r²SCAN, 11 of 136 crystals with a measured structure had an imaginary mode, and in 7 crystals whose lowest mode was at 20i to 73i cm⁻¹, VASP's lay within 9 cm⁻¹ of it."}, "notes": ["The force constants are from frozen waves at 8 distinct wavevectors, on a superlattice that is at least 10 Å across.", "The LO–TO splitting is from Born charges and ε∞ found by perturbation theory in our DFT code with r²SCAN.", "The optical frequencies at Γ are without the shift of the longitudinal modes.", "The zone's boundary is listed only where a wave doubles the cell.", "The dispersion's lines are in the reciprocal axes of the conventional cell, and run from Γ up to the wave that doubles the primitive cell. A point with * is interpolated, which is least sure for the lowest branches, and can make a real mode imaginary. At ζ = 0 the longitudinal modes have their shift for that direction.", "A negative frequency is an imaginary one.", "Wavevectors q are in the reciprocal axes of the conventional cell.", "The remaining notes are on the crystal's structure and ground state.", "The gap of a halide in r²SCAN is typically 25 to 35% too narrow, by our tests."], "caution": "Some of these results are doubtful; see the notes after them.", "values": {"has_imaginary_modes": true, "most_imaginary_frequency_cm-1": -58, "most_imaginary_at": "q = (1/2, 0, 1/2)", "highest_frequency_cm-1": 740, "optical_frequencies_at_gamma_cm-1": [-33, 16, 71, 74, 108, 121, 134, 142, 164, 168, 174, 194, 212, 215, 220, 223, 226, 226, 242, 242, 261, 262, 274, 275, 282, 306, 312, 315, 330, 330, 347, 349, 360, 382, 391, 410, 415, 439, 464, 465, 472, 488, 559, 564, 570, 575, 629, 653, 684, 684, 697], "highest_longitudinal_frequency_at_gamma_cm-1": 740, "frequencies_at_zone_boundary_cm-1": {"q = (1/2, 0, 1/2)": [-58, 69, 88, 104, 107, 109, 110, 121, 125, 136, 140, 142, 179, 188, 190, 191, 220, 225, 230, 233, 249, 257, 262, 264, 270, 290, 296, 299, 311, 320, 332, 332, 335, 344, 349, 350, 362, 367, 393, 401, 429, 464, 473, 495, 495, 508, 559, 560, 622, 652, 687, 689, 712, 713], "q = (1/2, 0, 0)": [-53, 64, 74, 98, 102, 104, 106, 118, 133, 136, 141, 157, 192, 193, 195, 204, 206, 222, 224, 236, 247, 249, 255, 260, 273, 286, 292, 297, 324, 327, 328, 333, 339, 341, 347, 353, 362, 369, 384, 402, 427, 464, 473, 490, 491, 511, 559, 560, 652, 671, 681, 687, 697, 701], "q = (0, 0, 1/2)": [-47, 24, 33, 63, 67, 70, 88, 88, 119, 125, 129, 173, 178, 182, 185, 201, 208, 210, 217, 228, 229, 240, 240, 253, 277, 284, 291, 304, 310, 326, 326, 329, 330, 358, 363, 375, 383, 400, 401, 405, 443, 464, 464, 471, 560, 563, 570, 574, 580, 580, 665, 693, 722, 723], "q = (1/2, 1/2, 1/2)": [66, 66, 110, 110, 113, 113, 134, 134, 141, 141, 167, 167, 177, 177, 194, 194, 210, 210, 227, 227, 228, 228, 246, 246, 265, 265, 273, 273, 291, 291, 324, 324, 341, 341, 360, 360, 408, 408, 421, 421, 456, 456, 485, 485, 559, 559, 573, 573, 596, 596, 669, 669, 691, 691], "q = (1/2, 1/2, 0)": [78, 78, 98, 98, 107, 107, 130, 130, 140, 140, 168, 168, 180, 180, 199, 199, 215, 215, 224, 224, 235, 235, 239, 239, 262, 262, 270, 270, 289, 289, 329, 329, 350, 350, 352, 352, 398, 398, 426, 426, 452, 452, 485, 485, 560, 560, 573, 573, 613, 613, 667, 667, 682, 682], "q = (0, 1/2, 1/2)": [99, 99, 108, 108, 115, 115, 135, 135, 140, 140, 159, 159, 187, 187, 204, 204, 205, 205, 234, 234, 237, 237, 261, 261, 277, 277, 285, 285, 314, 314, 330, 330, 333, 333, 349, 349, 370, 370, 412, 412, 473, 473, 484, 484, 493, 493, 558, 558, 625, 625, 683, 683, 717, 717], "q = (0, 1/2, 0)": [106, 106, 110, 110, 117, 117, 137, 137, 153, 153, 167, 167, 180, 180, 189, 189, 205, 205, 220, 220, 242, 242, 261, 261, 282, 282, 289, 289, 312, 312, 330, 330, 338, 338, 346, 346, 383, 383, 391, 391, 468, 468, 483, 483, 493, 493, 558, 558, 667, 667, 679, 679, 695, 695]}, "dispersion_cm-1": {"(ζ, 0, 0)": {"ζ = 0": [-33, 0, 0, 0, 16, 71, 74, 108, 121, 134, 146, 164, 168, 174, 198, 212, 215, 220, 226, 226, 227, 242, 260, 261, 274, 275, 282, 306, 311, 315, 329, 330, 347, 349, 356, 362, 382, 391, 410, 415, 439, 464, 465, 472, 493, 559, 564, 571, 629, 652, 677, 684, 697, 706], "ζ = 1/4*": [-51, 40, 42, 73, 94, 94, 111, 113, 119, 129, 131, 161, 167, 183, 206, 206, 216, 221, 224, 232, 234, 236, 256, 271, 275, 288, 289, 299, 303, 315, 324, 337, 340, 350, 354, 363, 371, 389, 391, 410, 432, 465, 469, 478, 494, 538, 559, 562, 651, 657, 677, 687, 695, 704], "ζ = 3/8*": [-53, 58, 62, 95, 102, 104, 111, 117, 128, 133, 134, 158, 176, 190, 203, 204, 213, 219, 225, 236, 241, 242, 255, 268, 273, 288, 294, 305, 310, 311, 324, 339, 342, 344, 349, 363, 368, 369, 386, 405, 428, 465, 472, 484, 494, 519, 559, 561, 652, 669, 678, 688, 696, 702], "ζ = 1/2": [-53, 64, 74, 98, 102, 104, 106, 118, 133, 136, 141, 157, 192, 193, 195, 204, 206, 222, 224, 236, 247, 249, 255, 260, 273, 286, 292, 297, 324, 327, 328, 333, 339, 341, 347, 353, 362, 369, 384, 402, 427, 464, 473, 490, 491, 511, 559, 560, 652, 671, 681, 687, 697, 701]}, "(0, ζ, 0)": {"ζ = 0": [-32, 0, 0, 0, 16, 71, 74, 108, 121, 134, 142, 164, 168, 175, 194, 213, 215, 220, 223, 226, 242, 242, 261, 262, 273, 275, 282, 297, 306, 311, 330, 330, 331, 349, 360, 364, 382, 391, 410, 415, 460, 464, 466, 472, 488, 559, 571, 575, 629, 653, 684, 684, 697, 707], "ζ = 1/4*": [60, 68, 71, 84, 93, 105, 116, 120, 137, 148, 148, 156, 164, 181, 194, 203, 208, 214, 219, 229, 241, 246, 247, 261, 281, 285, 294, 300, 308, 308, 324, 325, 339, 349, 358, 362, 364, 375, 406, 412, 462, 471, 472, 479, 481, 528, 564, 568, 651, 660, 678, 686, 691, 704], "ζ = 1/2": [106, 106, 110, 110, 117, 117, 137, 137, 153, 153, 167, 167, 180, 180, 189, 189, 205, 205, 220, 220, 242, 242, 261, 261, 282, 282, 289, 289, 312, 312, 330, 330, 338, 338, 346, 346, 383, 383, 391, 391, 468, 468, 483, 483, 493, 493, 558, 558, 667, 667, 679, 679, 695, 695]}, "(0, 0, ζ)": {"ζ = 0": [-33, 0, 0, 0, 16, 71, 74, 108, 121, 134, 147, 164, 168, 174, 200, 212, 215, 221, 226, 226, 237, 242, 242, 261, 274, 275, 282, 294, 306, 315, 321, 330, 346, 347, 349, 378, 386, 391, 410, 415, 439, 464, 465, 472, 539, 559, 564, 571, 577, 629, 673, 684, 697, 740], "ζ = 1/4*": [-41, 20, 21, 40, 64, 68, 74, 104, 108, 118, 156, 172, 172, 176, 195, 207, 210, 217, 218, 227, 228, 239, 243, 256, 276, 283, 285, 307, 309, 318, 320, 326, 340, 354, 355, 378, 381, 397, 405, 411, 441, 464, 465, 471, 550, 559, 564, 571, 576, 612, 667, 694, 703, 736], "ζ = 1/2": [-47, 24, 33, 63, 67, 70, 88, 88, 119, 125, 129, 173, 178, 182, 185, 201, 208, 210, 217, 228, 229, 240, 240, 253, 277, 284, 291, 304, 310, 326, 326, 329, 330, 358, 363, 375, 383, 400, 401, 405, 443, 464, 464, 471, 560, 563, 570, 574, 580, 580, 665, 693, 722, 723]}}, "density_of_states": {"bin_width_cm-1": 40, "percent_of_modes": [1, 3, 9, 8, 8, 11, 8, 8, 9, 6, 4, 5, 4, 2, 3, 2, 3, 5, 0], "percent_imaginary": 0.5}, "mean_frequency_cm-1": null, "zero_point_energy_meV_per_atom": null, "vibrational_entropy_J_per_K_mol_atoms": null, "isochoric_heat_capacity_J_per_K_mol_atoms": null}, "structure": {"cell": {"a": 5.544, "b": 5.267, "c": 7.853, "beta": 107.21}, "sites": [["Sc", "2e", 0.125, 0.25, 0.2005], ["Ge", "2e", 0.3429, 0.25, 0.7299], ["F", "2a", 0, 0, 0], ["F", "2e", 0.2697, 0.25, 0.4923], ["F", "2e", 0.4185, 0.25, 0.9614], ["F", "4f", 0.1073, 0.0031, 0.7077], ["F", "4f", 0.4206, 0.5091, 0.266]], "relaxed_in": "r²SCAN", "starting_structure": "a guess, made by putting other elements into another crystal's structure, and relaxing or resizing it with learned potentials"}, "ground_state": {"method": "r²SCAN", "program": "our DFT code", "energy_above_hull_meV_per_atom": 0, "magnetic_order": "none"}, "notes_on_the_results": {"notes": ["There are imaginary modes at 4 of the 8 wavevectors that were calculated. The lowest calculated mode is 58i cm⁻¹ at q = (1/2, 0, 1/2). It has 99% of its kinetic energy on F. F moves furthest. So the crystal would distort at 0 K, unless zero-point motion prevents it. Heat can make such a structure stable, which harmonic phonons can't show.", "The sums over the modes don't count as values, since they need every mode to be real. With every imaginary mode, which is 0.5% of all, taken as a real one of the same size, the sums over the zone give a mean frequency of 322 cm⁻¹, a zero-point energy of 59.9 meV per atom, and at 298 K an entropy of 21.3 and a heat capacity of 19.9 J/(K·mol of atoms)."]}, "run_times": {"this_property": ["Our DFT code, r²SCAN single point, 35 runs (18 atoms, 64 k-points): 17 to 26 s each on 4 vCPUs (AMD EPYC), summing to 14 min.", "Our DFT code, r²SCAN single point, 107 runs (36 atoms, 32 k-points): 9 to 20 s each on 16 vCPUs, summing to 28 min.", "Our DFT code, r²SCAN DFPT permittivity and Born charges with their ground state (18 atoms, 48 k-points, further k-points of its own for the field's response): 13 s on 16 vCPUs (AMD EPYC).", "phonopy, phonon spectrum and thermal properties from given force constants (18 atoms): 6 s on 4 vCPUs (AMD EPYC).", "phonopy, phonon density of states from given force constants (18 atoms): 3 s on 4 vCPUs (AMD EPYC).", "phonopy, phonon dispersion from given force constants (18 atoms): 2 s on 4 vCPUs (AMD EPYC).", "Together these used 8.4 vCPU-hours."]}}